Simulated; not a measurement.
{"material": "Immm Sr₂PdO₃(001) on P6₃/mmc YSF(0001)", "family": "junctions of semiconductors and insulators", "design": {"substrate": "YSF", "film": "Sr2PdO3", "fit": 1}, "method": "One abrupt interface between two stoichiometric slabs in vacuum, at 0 K, with the film strained to the substrate. Indices are on the axes of each space group's standard setting. Each crystal was relaxed beforehand in r²SCAN+rVV10 in VASP. The learned potential PET-MAD ranked its faces and endings, and with D3 chose the arrangement, and but for magnetic metals and some other magnets set the film's thinning and inner displacements and each slab's far face, which DFT holds as they are. r²SCAN+rVV10 in our DFT code (PAW, 480 eV, dipole correction) relaxed up to 6 Å on each side of the interface, and the same atoms of each slab alone, for up to three pairs of endings. The values are those of the pair with the highest work of separation less the cost of its two cuts, which is the potential's less what the bare slabs gain in DFT. Band edges are those of the unstrained bulk crystals in HSE06, plus any spin–orbit shift from r²SCAN in VASP, lined up by the atoms' potentials in each slab's middle, and followed to the interface along any field there.", "check_against_measurements": {"summary": "The valence offsets were compared with published measurements on 103 pairs, whatever face was measured, and the conduction offsets on 40, many of them derived from measured gaps. They were 0.91 and 0.93 eV off (root mean square). Half of the valence offsets were within 0.38 eV, but 19 missed by over 1 eV, and the worst by 3.9 eV. Sorted afterwards, those with a face that is said to be made neutral by a partly filled plane, or with a warning of a field, did no better than predicting no change, and those with a gap of over 6 eV were about 1.2 eV off. The work and the dipole are unchecked. About a fifth of the library was added after this comparison: most of its magnets, ordered alloys and semimetals, every crystal of over 24 atoms, and those with Pr, Nd or a noble gas.", "properties": {"valence offset": {"bar": "missed, with a mean error in a change of 0.92 eV, against a bar of 0.35 and 1.76 for predicting no change", "least_change_taken_as_resolved": "0.95 eV"}, "conduction offset": {"bar": "missed, with a mean error in a change of 0.70 eV, against a bar of 0.35 and 1.42 for predicting no change", "least_change_taken_as_resolved": "0.95 eV"}}}, "known_limit": "Our DFT code often warns that a k-mesh, which is shifted off Γ, lacks the crystal's symmetry. For 107 bulk crystals with that warning, the HSE06 gaps were within 0.1 eV of VASP's. Its effect on the slabs is untested.", "warnings": ["Nothing tests how far the two crystals would react in time, or whether this interface could be grown. Other faces, endings or oxygen contents can give very different values."], "caution": "Some of these results are doubtful; see the notes after them.", "substrate": {"formula": "YSF", "space_group": "P6_3/mmc", "lattice_lengths_A": [4.027, 4.027, 16.708], "face": "(0001)", "cells_in_the_ending": 2, "outer_planes_before_relaxing": "YF₂, S₂ at 2.7 Å", "on_the_relaxed_bare_face": "each element's outermost atom lies at a depth of 0.0 Å for F, 1.0 Å for Y and 2.8 Å for S", "hse06_gap_eV": 3.53, "r2scan_rvv10_gap_without_spin_orbit_coupling_eV": 2.94, "spin_orbit_coupling_included": true, "bare_ionisation_energy_eV": 7.38, "bare_electron_affinity_eV": 3.85}, "film": {"formula": "Sr2PdO3", "space_group": "Immm", "lattice_lengths_A": [3.518, 3.992, 12.779], "face": "(001)", "cells_in_the_ending": 1, "outer_planes_before_relaxing": "SrO, PdO at 2.0 Å", "on_the_relaxed_bare_face": "each element's outermost atom lies at a depth of 0.0 Å for O, 0.2 Å for Sr and 2.0 Å for Pd", "note": "The lattice lengths are the unstrained crystal's, and the bare levels the strained film's.", "hse06_gap_eV": 2.03, "r2scan_rvv10_gap_without_spin_orbit_coupling_eV": 0.57, "spin_orbit_coupling_included": true, "bare_ionisation_energy_eV": 3.88, "bare_electron_affinity_eV": 1.85}, "fit": "2 cells of Sr₂PdO₃(001) on 2 of YSF(0001), with [010] along [1-210], in 28.1 Å² and 84 atoms; the film is strained by +0.9% and −0.9% in the plane and +0.2% along its normal", "values": {"valence_offset_eV": 0.24, "conduction_offset_eV": -1.26, "work_of_separation_J_per_m2": 1.21, "shortest_distance_across_A": 2.25, "interface_dipole_eV": -3.27, "alignment": "straddling (type I), with the lower conduction edge in Sr₂PdO₃ and the higher valence edge in Sr₂PdO₃"}, "standard_errors": {}, "definitions": {"valence_offset_eV": "The film's valence edge less the substrate's.", "conduction_offset_eV": "The film's conduction edge less the substrate's.", "work_of_separation_J_per_m2": "The energy to part the interface into two relaxed slabs, with the film still strained.", "shortest_distance_across_A": "The shortest distance between an atom of the substrate and one of the film.", "interface_dipole_eV": "How far joining raises the film's levels against the substrate's, from where a common vacuum level puts them."}, "search": ["the learned potential PET-MAD, with D3's dispersion, relaxed 32 placings, and has a work of separation of 1.26 J/m² for this one", "YSF(0001) is made neutral by a partly filled outer plane, and ends, before relaxing and in 2 cells of its face, in YF₂, S₂ at 2.7 Å", "Sr₂PdO₃ ends, before relaxing and in one cell of its face, in SrO, PdO at 2.0 Å"], "other_endings": [], "bonding": "shortest distance across 2.25 Å (O–Y, the film's atom first); contacts within 1.17 times their covalent radii and 0.7 Å of both atoms' shortest: O–Y 3.6 per nm² at 2.25 Å, Sr–F 7.1 per nm² at 2.41–2.42 Å", "structure": {"cell_A": [[2.013, 3.487, 0.0], [-6.04, 3.487, 0.0], [0.0, 0.0, 64.0]], "symbols": "F Y F S S Y Y S S Y F F Y F F S S Y Y S S Y F F Y F F S S Y Y S S Y F F O Sr Pd O Sr O O Sr Pd O Sr O O Sr Pd O Sr O O Sr Pd O Sr O O Sr Pd O Sr O O Sr Pd O Sr O O Sr Pd O Sr O O Sr Pd O Sr O", "substrate_atoms": 36, "positions_from_the_learned_potential_A": [[-0.24, 0.14, 6.98], [-4.26, 4.78, 7.28], [-4.24, 2.47, 6.91], [0.03, 4.63, 9.85], [-4.04, 4.66, 9.79], [1.96, 3.52, 11.31], [-1.96, 3.45, 11.23], [0.0, 2.32, 12.71], [-2.01, 5.81, 12.71], [0.0, 2.32, 15.45], [0.0, 0.0, 15.45], [-2.01, 1.16, 15.45], [-2.01, 5.81, 15.45], [-2.01, 3.49, 15.45], [-4.03, 4.65, 15.45], [0.0, 2.32, 18.18], [-2.01, 5.81, 18.18], [0.0, 0.0, 19.62], [-2.01, 3.49, 19.62], [-2.01, 1.16, 21.06], [-4.03, 4.65, 21.06], [-2.01, 1.16, 23.8], [0.0, 0.0, 23.8], [0.0, 2.32, 23.8], [-4.03, 4.65, 23.8], [-2.01, 3.49, 23.8], [-2.01, 5.81, 23.8], [0.04, 4.58, 26.52], [-4.11, 4.67, 26.56], [-4.02, 6.95, 28.09], [-2.06, 3.46, 27.87], [-0.1, 2.4, 29.46], [-1.98, 5.7, 29.42], [-0.32, 4.45, 31.42], [-0.31, 0.59, 31.81], [-2.08, 3.13, 31.78], [0.2, 1.67, 57.09], [-0.31, 4.28, 56.95], [0.2, 1.67, 55.06], [1.2, 3.41, 55.12], [-3.33, 6.03, 53.19], [0.2, 1.67, 53.01], [-3.32, 6.03, 50.72], [0.2, 1.67, 50.56], [-3.33, 6.03, 48.67], [-4.33, 4.28, 48.67], [0.2, 1.67, 46.79], [-3.32, 6.03, 46.62], [0.2, 1.67, 44.32], [-0.3, 4.28, 44.15], [0.2, 1.67, 42.27], [1.21, 3.41, 42.27], [-3.32, 6.03, 40.38], [0.2, 1.67, 40.22], [-3.31, 6.02, 38.0], [0.19, 1.67, 37.73], [-3.26, 5.98, 35.96], [-4.38, 4.3, 35.91], [0.3, 1.61, 33.91], [-0.38, 4.34, 33.65], [-2.82, 3.41, 57.09], [-3.33, 6.03, 56.95], [-2.82, 3.41, 55.06], [-1.82, 5.16, 55.12], [-0.31, 4.28, 53.19], [-2.82, 3.41, 53.01], [-0.3, 4.28, 50.72], [-2.82, 3.41, 50.56], [-0.31, 4.28, 48.67], [-1.31, 2.54, 48.67], [-2.82, 3.41, 46.79], [-0.3, 4.28, 46.62], [-2.82, 3.41, 44.32], [-3.32, 6.03, 44.15], [-2.82, 3.41, 42.27], [-1.81, 5.15, 42.27], [-0.3, 4.28, 40.38], [-2.82, 3.41, 40.22], [-0.31, 4.29, 37.83], [-2.82, 3.41, 37.77], [-0.36, 4.32, 35.79], [-1.21, 2.49, 35.74], [-2.87, 3.45, 34.05], [-3.27, 5.98, 33.97]], "relaxed_positions_A": [[-0.24, 0.14, 6.98], [-4.26, 4.78, 7.28], [-4.24, 2.47, 6.91], [0.03, 4.63, 9.85], [-4.04, 4.66, 9.79], [1.96, 3.52, 11.31], [-1.96, 3.45, 11.23], [0.0, 2.32, 12.71], [-2.01, 5.81, 12.71], [0.0, 2.32, 15.45], [0.0, 0.0, 15.45], [-2.01, 1.16, 15.45], [-2.01, 5.81, 15.45], [-2.01, 3.49, 15.45], [-4.03, 4.65, 15.45], [0.0, 2.32, 18.18], [-2.01, 5.81, 18.18], [0.0, 0.0, 19.62], [-2.01, 3.49, 19.62], [-2.01, 1.16, 21.06], [-4.03, 4.65, 21.06], [-2.01, 1.16, 23.8], [0.0, 0.0, 23.8], [0.0, 2.32, 23.8], [-4.03, 4.65, 23.8], [-2.01, 3.49, 23.8], [-2.01, 5.81, 23.8], [0.05, 4.58, 26.52], [-4.1, 4.67, 26.56], [-4.01, 6.94, 28.08], [-2.05, 3.46, 27.87], [-0.09, 2.39, 29.46], [-1.96, 5.7, 29.42], [-0.3, 4.46, 31.4], [-0.32, 0.57, 31.82], [-2.04, 3.13, 31.78], [0.2, 1.68, 57.07], [-0.31, 4.3, 56.93], [0.2, 1.68, 55.04], [1.2, 3.43, 55.11], [-3.33, 6.04, 53.17], [0.2, 1.68, 52.99], [-3.33, 6.04, 50.71], [0.2, 1.68, 50.54], [-3.33, 6.04, 48.66], [-4.33, 4.3, 48.66], [0.2, 1.68, 46.77], [-3.33, 6.04, 46.61], [0.2, 1.68, 44.3], [-0.31, 4.3, 44.14], [0.2, 1.68, 42.25], [1.2, 3.42, 42.25], [-3.33, 6.04, 40.37], [0.2, 1.68, 40.2], [-3.32, 6.03, 37.99], [0.2, 1.68, 37.72], [-3.28, 6.01, 35.95], [-4.36, 4.31, 35.89], [0.3, 1.62, 33.9], [-0.38, 4.36, 33.64], [-2.82, 3.42, 57.07], [-3.33, 6.04, 56.93], [-2.82, 3.42, 55.04], [-1.82, 5.17, 55.11], [-0.31, 4.3, 53.17], [-2.82, 3.42, 52.99], [-0.31, 4.3, 50.71], [-2.82, 3.42, 50.54], [-0.31, 4.3, 48.66], [-1.31, 2.55, 48.66], [-2.82, 3.42, 46.77], [-0.31, 4.3, 46.61], [-2.82, 3.42, 44.3], [-3.33, 6.04, 44.14], [-2.82, 3.42, 42.25], [-1.82, 5.17, 42.25], [-0.31, 4.3, 40.37], [-2.82, 3.42, 40.2], [-0.32, 4.31, 37.81], [-2.82, 3.42, 37.75], [-0.35, 4.34, 35.77], [-1.2, 2.5, 35.75], [-2.87, 3.47, 34.03], [-3.28, 6.0, 33.96]], "largest_force_eV_per_A": 0.008}, "notes_on_the_results": {"warnings": ["YSF's bare levels, and so the dipole, are those of its partly filled plane, and may be far from a real surface's. So may the line-up, where the crystals hardly bond.", "The joined cell has rearranged, moving an atom of F in YSF by 3.4 Å, and another search could end elsewhere.", "Alone, the slab of YSF has rearranged, moving an atom of F by 2.8 Å. Its bare levels are that slab's, and the work is measured against it."]}, "run_times": ["structure search with the learned potential PET-MAD and D3 (84 atoms): 145 s on 16 vCPUs (AMD EPYC).", "r²SCAN+rVV10 potentials and edges of a bulk crystal in our DFT code, 2 runs (6 to 12 atoms): 5 to 7 s each on 16 vCPUs (AMD EPYC).", "HSE06 band edges of a bulk crystal in our DFT code, 2 runs (6 to 12 atoms): 9 to 12 s each on 16 vCPUs (AMD EPYC).", "r²SCAN+rVV10 relaxation of a slab in our DFT code, 3 runs (36 to 84 atoms): 40 to 152 s each on 16 vCPUs (AMD EPYC, Intel Xeon).", "r²SCAN+rVV10 single point of a slab in our DFT code, 3 runs (36 to 84 atoms): 31 to 102 s each on 16 vCPUs (AMD EPYC, Intel Xeon)."]}